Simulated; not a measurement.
{"material": "amorphous Sb₁₉Ge₁₈Se₅₃.₅Te₉.₄", "family": "chalcogenide glasses", "design": {"Ge": 18, "As": 0, "Sb": 19, "Si": 0, "Ga": 0, "chalcogens": {"Se": 85, "Te": 15}}, "nominal_atomic_percent": {"Sb": 19, "Ge": 18, "Se": 53.55, "Te": 9.45}, "method": "One small cell of this glass, which a learned potential quenched from the melt. r²SCAN-D3 in the DFT code relaxed the atoms without spin, in a cell whose volume the potential had set, and HSE06 was run on the result. A gap lies between a cell's highest filled and lowest empty levels at Γ. The gap without tail states leaves about four orbitals per hundred atoms out of each band. The formation energy is from the elements' crystals, with no correction. The quench is many orders of magnitude faster than any real melt's, and the glass has no hydrogen or pores, so a deposited film may be denser or lighter. This composition may crystallise or unmix when it is really melted. In tests r²SCAN-D3 lowered the potential's resting cells by 20 to 75 meV/atom, so the potential's structures are approximate.", "check_against_measurements": "None of these values has been checked against measurements.", "atoms_in_the_cell": {"Ge": 15, "Sb": 16, "Se": 44, "Te": 8}, "shows_crystalline_order": false, "formation_energy_ev_per_atom": -0.156, "r2scan_gap_ev": 1.118, "r2scan_gap_without_tail_states_ev": 1.643, "hse06_gap_ev": 1.553, "hse06_gap_without_tail_states_ev": 2.082, "relaxation": {"converged": true, "steps": 31, "energy_change_ev": -3.872, "largest_force_left_ev_per_angstrom": 0.047}, "structure_from_the_learned_potential": {"cubic_cell_side_angstrom": 13.851, "positions_angstrom": {"Ge": [[12.163, 4.747, 13.01], [1.056, 2.761, 9.08], [3.404, 12.208, 0.77], [2.84, 3.668, 5.817], [7.501, 8.747, 9.4], [4.727, 0.991, 8.986], [3.93, 5.157, 0.014], [13.438, 5.965, 5.677], [7.969, 1.929, 7.226], [4.094, 13.526, 11.84], [11.483, 1.813, 8.203], [12.38, 10.063, 12.857], [10.406, 3.796, 5.208], [10.216, 2.785, 1.76], [12.993, 5.314, 2.544]], "Sb": [[10.567, 12.086, 10.641], [0.867, 4.765, 11.772], [9.201, 2.853, 11.459], [12.574, 12.965, 5.081], [8.099, 0.087, 3.515], [11.354, 12.538, 1.371], [2.021, 11.033, 3.629], [8.599, 9.957, 13.113], [7.56, 5.363, 13.786], [7.932, 6.123, 7.215], [2.802, 2.282, 2.707], [1.254, 10.588, 10.577], [4.063, 10.846, 7.273], [3.053, 6.672, 3.764], [0.485, 9.642, 6.855], [10.195, 9.535, 7.371]], "Se": [[6.148, 0.355, 7.176], [4.624, 3.242, 4.324], [5.931, 7.546, 8.094], [8.046, 3.265, 5.181], [12.138, 6.593, 0.63], [0.203, 4.959, 9.264], [0.264, 8.665, 12.071], [10.443, 5.139, 11.437], [8.582, 12.422, 12.275], [12.806, 7.545, 7.446], [6.79, 7.255, 1.573], [3.291, 13.014, 9.619], [9.859, 0.422, 7.177], [10.258, 12.385, 3.863], [7.239, 11.64, 2.562], [13.734, 1.11, 7.816], [2.077, 10.282, 1.024], [9.07, 4.843, 1.976], [5.539, 1.45, 11.183], [10.558, 9.351, 11.408], [2.333, 0.103, 13.404], [3.358, 2.935, 8.159], [12.555, 10.375, 5.017], [2.014, 12.15, 6.371], [13.19, 10.914, 8.834], [12.63, 12.389, 12.318], [5.204, 11.855, 13.118], [11.218, 1.455, 10.541], [5.684, 3.659, 0.502], [1.028, 2.766, 4.603], [8.158, 10.834, 8.506], [2.003, 4.354, 1.221], [11.879, 9.968, 1.312], [6.755, 8.798, 11.629], [11.425, 2.22, 3.789], [11.233, 4.055, 7.446], [1.206, 2.225, 11.377], [12.017, 2.603, 0.201], [8.654, 1.086, 1.176], [3.847, 12.828, 3.016], [2.621, 5.97, 6.317], [11.089, 5.959, 4.381], [9.495, 7.377, 8.95], [3.519, 5.325, 11.554]], "Te": [[2.794, 8.846, 8.905], [4.428, 7.652, 0.766], [13.831, 13.359, 2.553], [4.122, 9.21, 4.674], [7.104, 10.744, 4.939], [0.42, 7.623, 3.539], [7.565, 3.684, 9.145], [8.78, 8.523, 5.093]]}}, "structure_relaxed_by_dft": {"cubic_cell_side_angstrom": 13.851, "positions_angstrom": {"Ge": [[11.846, 5.209, 12.676], [1.484, 2.888, 8.667], [3.256, 11.849, 0.463], [2.997, 3.784, 5.444], [7.372, 8.477, 9.658], [5.58, 1.627, 9.524], [4.079, 5.523, 13.706], [13.206, 6.125, 5.813], [8.271, 1.736, 7.424], [4.495, 12.838, 11.543], [11.784, 1.934, 8.495], [12.263, 10.131, 12.696], [10.528, 3.61, 5.205], [10.463, 2.753, 1.455], [12.677, 5.595, 2.372]], "Sb": [[8.715, 12.103, 11.047], [1.22, 4.78, 11.472], [9.406, 2.201, 11.516], [12.038, 13.338, 4.886], [7.709, 13.457, 3.095], [11.525, 12.645, 0.991], [2.019, 10.958, 3.558], [8.751, 9.036, 13.392], [7.703, 5.642, 0.587], [7.97, 6.541, 6.899], [2.569, 2.55, 2.31], [1.212, 10.82, 10.735], [4.057, 11.123, 7.631], [2.854, 6.891, 3.739], [0.554, 10.002, 6.927], [10.613, 9.575, 7.327]], "Se": [[6.402, 0.342, 7.518], [4.594, 3.336, 3.741], [5.85, 7.481, 8.15], [8.292, 2.734, 5.263], [11.446, 6.824, 0.669], [0.716, 5.101, 8.897], [0.058, 8.7, 11.827], [9.387, 4.676, 12.235], [8.012, 11.526, 13.456], [12.542, 7.79, 7.588], [6.429, 6.725, 2.714], [3.451, 13.046, 9.421], [10.154, 0.298, 7.868], [10.043, 12.261, 3.564], [7.035, 10.99, 2.818], [0.043, 1.248, 7.678], [1.738, 10.162, 0.976], [8.866, 4.216, 2.383], [6.63, 0.158, 11.456], [10.31, 9.493, 11.351], [2.978, 0.02, 13.067], [3.429, 2.462, 7.354], [12.257, 10.66, 5.339], [2.146, 12.276, 6.328], [13.307, 11.34, 8.866], [12.644, 12.406, 12.304], [4.581, 10.746, 12.621], [11.97, 2.206, 10.828], [5.804, 3.912, 13.82], [1.002, 3.226, 4.283], [7.305, 10.823, 9.233], [2.044, 4.702, 0.817], [11.623, 10.022, 1.12], [6.841, 7.95, 11.868], [11.621, 2.172, 3.592], [11.242, 4.021, 7.45], [2.014, 2.352, 10.898], [12.443, 3.234, 0.275], [9.269, 1.147, 0.246], [3.756, 12.701, 2.615], [3.042, 6.014, 6.18], [10.993, 5.878, 4.526], [9.391, 7.346, 8.961], [3.494, 6.098, 11.484]], "Te": [[2.714, 9.045, 9.075], [4.852, 7.76, 1.034], [13.788, 13.322, 2.641], [4.072, 9.226, 4.663], [6.723, 11.985, 5.221], [0.114, 7.812, 3.715], [7.701, 3.503, 9.196], [8.755, 8.769, 5.382]]}}, "run_times": ["a learned potential's quench at 0.5 K/ps in LAMMPS, 4 melts to a run, 4 runs (400 to 401 atoms): 5,885 to 7,632 s each on 4 vCPUs (AMD EPYC).", "a learned potential's quench of 6 small cells in LAMMPS (83 atoms): 365 s on 4 vCPUs (AMD EPYC).", "r²SCAN-D3 relaxation, 6 runs (78 to 84 atoms): 255 to 559 s each on 16 vCPUs (Intel Xeon).", "r²SCAN-D3 single point, 6 runs (78 to 84 atoms): 10 to 25 s each on 16 vCPUs (AMD EPYC, Intel Xeon).", "HSE06 single point, 6 runs (78 to 84 atoms): 30 to 80 s each on 16 vCPUs (AMD EPYC, Intel Xeon)."]}